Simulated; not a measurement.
{"material": "Fm-3m K₂O(111) on Fm-3m Rb₂Te(111)", "family": "junctions of semiconductors and insulators", "design": {"substrate": "Rb2Te", "film": "K2O", "fit": 1}, "method": "One abrupt interface between two stoichiometric slabs in vacuum, at 0 K, with the film strained to the substrate. Indices are on the axes of each space group's standard setting. Each crystal was relaxed beforehand in r²SCAN+rVV10 in VASP. The learned potential PET-MAD ranked its faces and endings, and with D3 chose the arrangement, and but for magnetic metals and some other magnets set the film's thinning and inner displacements and each slab's far face, which DFT holds as they are. r²SCAN+rVV10 in our DFT code (PAW, 480 eV, dipole correction) relaxed up to 6 Å on each side of the interface, and the same atoms of each slab alone, for up to three pairs of endings. The values are those of the pair with the highest work of separation less the cost of its two cuts, which is the potential's less what the bare slabs gain in DFT. Band edges are those of the unstrained bulk crystals in HSE06, plus any spin–orbit shift from r²SCAN in VASP, lined up by the atoms' potentials in each slab's middle, and followed to the interface along any field there.", "check_against_measurements": {"summary": "The valence offsets were compared with published measurements on 103 pairs, whatever face was measured, and the conduction offsets on 40, many of them derived from measured gaps. They were 0.91 and 0.93 eV off (root mean square). Half of the valence offsets were within 0.38 eV, but 19 missed by over 1 eV, and the worst by 3.9 eV. Sorted afterwards, those with a face that is said to be made neutral by a partly filled plane, or with a warning of a field, did no better than predicting no change, and those with a gap of over 6 eV were about 1.2 eV off. The work and the dipole are unchecked. About a fifth of the library was added after this comparison: most of its magnets, ordered alloys and semimetals, every crystal of over 24 atoms, and those with Pr, Nd or a noble gas.", "properties": {"valence offset": {"bar": "missed, with a mean error in a change of 0.92 eV, against a bar of 0.35 and 1.76 for predicting no change", "least_change_taken_as_resolved": "0.95 eV"}, "conduction offset": {"bar": "missed, with a mean error in a change of 0.70 eV, against a bar of 0.35 and 1.42 for predicting no change", "least_change_taken_as_resolved": "0.95 eV"}}}, "known_limit": "Our DFT code often warns that a k-mesh, which is shifted off Γ, lacks the crystal's symmetry. For 107 bulk crystals with that warning, the HSE06 gaps were within 0.1 eV of VASP's. Its effect on the slabs is untested.", "warnings": ["Nothing tests how far the two crystals would react in time, or whether this interface could be grown. Other faces, endings or oxygen contents can give very different values."], "substrate": {"formula": "Rb2Te", "space_group": "Fm-3m", "lattice_lengths_A": [8.488, 8.488, 8.488], "face": "(111)", "cells_in_the_ending": 1, "outer_planes_before_relaxing": "Rb, Te at 1.2 Å, Rb at 2.5 Å", "on_the_relaxed_bare_face": "each element's outermost atom lies at a depth of 0.0 Å for Rb and 1.2 Å for Te", "hse06_gap_eV": 2.52, "r2scan_rvv10_gap_without_spin_orbit_coupling_eV": 2.21, "spin_orbit_coupling_included": true, "bare_ionisation_energy_eV": 3.54, "bare_electron_affinity_eV": 1.02}, "film": {"formula": "K2O", "space_group": "Fm-3m", "lattice_lengths_A": [6.331, 6.331, 6.331], "face": "(111)", "cells_in_the_ending": 1, "outer_planes_before_relaxing": "K, O at 0.9 Å, K at 1.8 Å", "on_the_relaxed_bare_face": "each element's outermost atom lies at a depth of 0.0 Å for K and 1.0 Å for O", "note": "The lattice lengths are the unstrained crystal's, and the bare levels the strained film's.", "hse06_gap_eV": 3.22, "r2scan_rvv10_gap_without_spin_orbit_coupling_eV": 2.21, "spin_orbit_coupling_included": false, "bare_ionisation_energy_eV": 2.85, "bare_electron_affinity_eV": -0.36}, "fit": "7 cells of K₂O(111) on 4 of Rb₂Te(111), with [3-1-2] along [10-1], in 124.8 Å² and 153 atoms; the film is strained by +1.4% and +1.4% in the plane and −1.2% along its normal", "values": {"valence_offset_eV": 0.17, "conduction_offset_eV": 0.87, "work_of_separation_J_per_m2": 0.24, "shortest_distance_across_A": 2.76, "interface_dipole_eV": -0.51, "alignment": "staggered (type II), with the lower conduction edge in Rb₂Te and the higher valence edge in K₂O"}, "standard_errors": {}, "definitions": {"valence_offset_eV": "The film's valence edge less the substrate's.", "conduction_offset_eV": "The film's conduction edge less the substrate's.", "work_of_separation_J_per_m2": "The energy to part the interface into two relaxed slabs, with the film still strained.", "shortest_distance_across_A": "The shortest distance between an atom of the substrate and one of the film.", "interface_dipole_eV": "How far joining raises the film's levels against the substrate's, from where a common vacuum level puts them."}, "search": ["the learned potential PET-MAD, with D3's dispersion, relaxed 32 placings, and has a work of separation of 0.31 J/m² for this one", "Rb₂Te ends, before relaxing and in one cell of its face, in Rb, Te at 1.2 Å, Rb at 2.5 Å", "K₂O ends, before relaxing and in one cell of its face, in K, O at 0.9 Å, K at 1.8 Å"], "other_endings": [], "bonding": "shortest distance across 2.76 Å (O–Rb, the film's atom first); contacts within 1.17 times their covalent radii and 0.7 Å of both atoms' shortest: O–Rb 2.4 per nm² at 2.76–2.81 Å, K–Rb 4.8 per nm² at 3.19–3.66 Å, K–Te 3.2 per nm² at 3.55–3.61 Å", "structure": {"cell_A": [[12.005, 0.0, 0.0], [-6.002, 10.396, 0.0], [0.0, 0.0, 50.4]], "symbols": "Rb Te Rb Rb Te Rb Rb Te Rb Rb Te Rb Rb Te Rb Rb Te Rb Rb Te Rb Rb Te Rb Rb Te Rb Rb Te Rb Rb Te Rb Rb Te Rb Rb Te Rb Rb Te Rb Rb Te Rb Rb Te Rb K O K K O K K O K K O K K O K K O K K O K K O K K O K K O K K O K K O K K O K K O K K O K K O K K O K K O K K O K K O K K O K K O K K O K K O K K O K K O K K O K K O K K O K K O K K O K K O K K O K K O K K O K", "substrate_atoms": 48, "positions_from_the_learned_potential_A": [[-0.0, 3.47, 7.33], [-0.0, 0.0, 8.52], [3.01, 1.74, 9.78], [0.0, 0.0, 12.22], [3.0, 1.73, 13.44], [0.0, 3.47, 14.67], [3.0, 1.73, 17.12], [-0.0, 3.47, 18.34], [0.0, 0.0, 19.57], [-0.08, 3.44, 21.93], [11.99, 0.01, 23.08], [2.36, 1.94, 24.77], [-3.0, 8.67, 7.33], [-3.0, 5.2, 8.52], [0.0, 6.94, 9.78], [-3.0, 5.2, 12.22], [-0.0, 6.93, 13.44], [-3.0, 8.66, 14.67], [-0.0, 6.93, 17.12], [-3.0, 8.66, 18.34], [-3.0, 5.2, 19.57], [-2.99, 8.75, 21.95], [9.0, 5.19, 23.39], [0.01, 6.93, 24.0], [6.0, 3.47, 7.33], [6.0, 0.0, 8.52], [9.01, 1.74, 9.78], [6.0, 0.0, 12.22], [9.0, 1.73, 13.44], [6.0, 3.47, 14.67], [9.0, 1.73, 17.12], [6.0, 3.47, 18.34], [6.0, 0.0, 19.57], [6.0, 3.47, 22.09], [6.0, 0.0, 23.36], [9.13, 1.27, 24.64], [3.0, 8.67, 7.33], [3.0, 5.2, 8.52], [6.01, 6.94, 9.78], [3.0, 5.2, 12.22], [6.0, 6.93, 13.44], [3.0, 8.66, 14.67], [6.0, 6.93, 17.12], [3.0, 8.66, 18.34], [3.0, 5.2, 19.57], [3.07, 8.61, 21.94], [2.99, 5.2, 23.34], [6.42, 7.36, 24.75], [0.81, 4.57, 43.07], [3.38, 4.07, 42.04], [2.52, 6.55, 41.16], [3.37, 4.07, 39.34], [2.52, 6.55, 38.45], [0.8, 4.57, 37.57], [2.51, 6.55, 35.76], [0.8, 4.57, 34.86], [3.37, 4.08, 33.96], [0.8, 4.57, 32.15], [3.35, 4.01, 31.28], [2.55, 6.5, 30.38], [3.35, 3.79, 28.6], [2.43, 6.46, 27.76], [0.76, 4.65, 26.72], [8.53, 3.08, 43.07], [-0.91, 2.59, 42.04], [-1.77, 5.07, 41.16], [-0.91, 2.59, 39.34], [-1.77, 5.07, 38.45], [8.51, 3.09, 37.57], [-1.78, 5.07, 35.76], [8.51, 3.09, 34.86], [-0.92, 2.59, 33.96], [8.51, 3.09, 32.15], [-0.94, 2.54, 31.23], [-1.82, 5.06, 30.39], [-1.0, 2.61, 28.42], [-1.77, 5.16, 27.8], [8.43, 3.71, 26.59], [-0.05, 0.11, 43.07], [-3.48, 10.01, 42.04], [1.66, 2.1, 41.16], [-3.49, 10.01, 39.34], [1.66, 2.1, 38.45], [-0.06, 0.12, 37.57], [1.65, 2.1, 35.76], [-0.06, 0.12, 34.86], [-3.49, 10.02, 33.96], [-0.06, 0.12, 32.15], [-3.51, 10.05, 31.23], [1.56, 2.04, 30.34], [-3.38, 10.1, 28.38], [1.61, 2.09, 27.48], [11.93, 0.08, 26.65], [4.24, 1.6, 43.07], [6.81, 1.1, 42.04], [5.95, 3.58, 41.16], [6.8, 1.1, 39.34], [5.95, 3.58, 38.45], [4.23, 1.6, 37.57], [5.94, 3.58, 35.76], [4.23, 1.6, 34.86], [6.8, 1.11, 33.96], [4.23, 1.6, 32.15], [6.86, 1.12, 31.29], [5.95, 3.58, 30.39], [7.0, 1.18, 28.64], [5.94, 3.55, 27.73], [5.05, 1.33, 26.44], [1.67, 9.02, 43.07], [4.24, 8.53, 42.04], [9.38, 0.61, 41.16], [4.23, 8.53, 39.34], [9.38, 0.61, 38.45], [1.65, 9.03, 37.57], [9.37, 0.61, 35.76], [1.66, 9.03, 34.86], [4.23, 8.53, 33.96], [1.65, 9.03, 32.15], [4.27, 8.53, 31.21], [9.46, 0.54, 30.32], [4.25, 8.38, 28.38], [9.36, 0.63, 27.44], [1.58, 8.97, 26.67], [5.1, 6.05, 43.07], [7.66, 5.56, 42.04], [6.81, 8.04, 41.16], [7.66, 5.56, 39.34], [6.8, 8.04, 38.45], [5.08, 6.06, 37.57], [6.8, 8.04, 35.76], [5.08, 6.06, 34.86], [7.66, 5.56, 33.96], [5.08, 6.06, 32.15], [7.61, 5.6, 31.27], [6.82, 8.14, 30.32], [7.45, 5.7, 28.58], [6.82, 8.04, 27.46], [4.48, 5.48, 26.47], [-2.62, 7.54, 43.07], [-0.05, 7.04, 42.04], [-0.91, 9.52, 41.16], [-0.06, 7.04, 39.34], [-0.91, 9.52, 38.45], [-2.63, 7.54, 37.57], [-0.92, 9.52, 35.76], [-2.63, 7.54, 34.86], [-0.06, 7.05, 33.96], [-2.63, 7.54, 32.15], [-0.06, 7.04, 31.34], [-0.91, 9.56, 30.39], [-0.04, 7.05, 28.69], [-0.8, 9.49, 27.78], [-2.5, 7.47, 26.69]], "relaxed_positions_A": [[-0.0, 3.47, 7.33], [-0.0, 0.0, 8.52], [3.01, 1.74, 9.78], [0.0, 0.0, 12.22], [3.0, 1.73, 13.44], [0.0, 3.47, 14.67], [3.0, 1.73, 17.12], [0.0, 3.47, 18.34], [0.0, 0.0, 19.57], [-0.07, 3.45, 21.96], [11.99, 0.01, 23.08], [2.35, 1.96, 24.81], [-3.0, 8.67, 7.33], [-3.0, 5.2, 8.52], [0.0, 6.94, 9.78], [-3.0, 5.2, 12.22], [0.0, 6.93, 13.44], [-3.0, 8.66, 14.67], [0.0, 6.93, 17.12], [-3.0, 8.66, 18.34], [-3.0, 5.2, 19.57], [-2.99, 8.74, 21.98], [9.01, 5.2, 23.33], [0.0, 6.94, 24.16], [6.0, 3.47, 7.33], [6.0, 0.0, 8.52], [9.01, 1.74, 9.78], [6.0, 0.0, 12.22], [9.0, 1.73, 13.44], [6.0, 3.47, 14.67], [9.0, 1.73, 17.12], [6.0, 3.47, 18.34], [6.0, 0.0, 19.57], [5.99, 3.47, 22.16], [6.01, -0.02, 23.29], [9.12, 1.25, 24.7], [3.0, 8.67, 7.33], [3.0, 5.2, 8.52], [6.01, 6.94, 9.78], [3.0, 5.2, 12.22], [6.0, 6.93, 13.44], [3.0, 8.66, 14.67], [6.0, 6.93, 17.12], [3.0, 8.66, 18.34], [3.0, 5.2, 19.57], [3.06, 8.61, 21.98], [2.97, 5.2, 23.29], [6.45, 7.37, 24.79], [0.81, 4.56, 43.06], [3.38, 4.06, 42.04], [2.52, 6.54, 41.16], [3.38, 4.06, 39.34], [2.52, 6.54, 38.45], [0.8, 4.56, 37.57], [2.52, 6.54, 35.76], [0.8, 4.56, 34.86], [3.37, 4.06, 33.96], [0.8, 4.56, 32.15], [3.35, 4.0, 31.26], [2.54, 6.5, 30.38], [3.35, 3.8, 28.61], [2.43, 6.47, 27.75], [0.76, 4.63, 26.76], [8.53, 3.07, 43.06], [-0.91, 2.58, 42.04], [-1.77, 5.06, 41.16], [-0.91, 2.58, 39.34], [-1.77, 5.06, 38.45], [8.52, 3.07, 37.57], [-1.77, 5.05, 35.76], [8.52, 3.08, 34.86], [-0.91, 2.58, 33.96], [8.52, 3.07, 32.15], [-0.94, 2.54, 31.21], [-1.82, 5.06, 30.39], [-1.02, 2.61, 28.43], [-1.78, 5.16, 27.78], [8.43, 3.73, 26.58], [-0.05, 0.1, 43.06], [-3.48, 10.0, 42.04], [1.66, 2.09, 41.16], [-3.48, 10.0, 39.34], [1.66, 2.09, 38.45], [-0.06, 0.1, 37.57], [1.66, 2.08, 35.76], [-0.06, 0.11, 34.86], [-3.49, 10.01, 33.96], [-0.06, 0.1, 32.15], [-3.51, 10.04, 31.2], [1.56, 2.05, 30.34], [-3.38, 10.1, 28.4], [1.59, 2.1, 27.46], [11.92, 0.09, 26.68], [4.24, 1.59, 43.06], [6.81, 1.09, 42.04], [5.95, 3.57, 41.16], [6.81, 1.09, 39.34], [5.95, 3.57, 38.45], [4.23, 1.59, 37.57], [5.95, 3.57, 35.76], [4.23, 1.59, 34.86], [6.8, 1.09, 33.96], [4.23, 1.59, 32.15], [6.87, 1.11, 31.27], [5.95, 3.58, 30.39], [7.01, 1.18, 28.63], [5.94, 3.55, 27.69], [5.04, 1.32, 26.44], [1.67, 9.01, 43.06], [4.24, 8.52, 42.04], [9.38, 0.6, 41.16], [4.23, 8.52, 39.34], [9.38, 0.6, 38.45], [1.66, 9.02, 37.57], [9.38, 0.6, 35.76], [1.66, 9.02, 34.86], [4.23, 8.52, 33.96], [1.66, 9.02, 32.15], [4.27, 8.52, 31.19], [9.45, 0.54, 30.32], [4.26, 8.38, 28.4], [9.35, 0.61, 27.42], [1.6, 8.98, 26.71], [5.1, 6.04, 43.06], [7.67, 5.55, 42.04], [6.81, 8.03, 41.16], [7.66, 5.55, 39.34], [6.81, 8.03, 38.45], [5.09, 6.04, 37.57], [6.8, 8.03, 35.76], [5.09, 6.05, 34.86], [7.66, 5.55, 33.96], [5.09, 6.04, 32.15], [7.61, 5.6, 31.26], [6.83, 8.13, 30.32], [7.46, 5.69, 28.59], [6.85, 8.05, 27.45], [4.48, 5.5, 26.48], [-2.62, 7.53, 43.06], [-0.05, 7.03, 42.04], [-0.91, 9.51, 41.16], [-0.05, 7.03, 39.34], [-0.91, 9.51, 38.45], [-2.63, 7.53, 37.57], [-0.91, 9.51, 35.76], [-2.63, 7.53, 34.86], [-0.06, 7.04, 33.96], [-2.63, 7.53, 32.15], [-0.05, 7.04, 31.32], [-0.9, 9.55, 30.39], [-0.04, 7.05, 28.68], [-0.8, 9.49, 27.76], [-2.52, 7.5, 26.75]], "largest_force_eV_per_A": 0.079}, "run_times": ["structure search with the learned potential PET-MAD and D3 (153 atoms): 181 s on 16 vCPUs (AMD EPYC).", "r²SCAN+rVV10 potentials and edges of a bulk crystal in our DFT code, 2 runs (3 atoms): 4 to 8 s each on 16 vCPUs (AMD EPYC).", "HSE06 band edges of a bulk crystal in our DFT code, 2 runs (3 atoms): 5 s each on 16 vCPUs (AMD EPYC).", "r²SCAN+rVV10 relaxation of a slab in our DFT code, 3 runs (48 to 153 atoms): 71 to 511 s each on 16 vCPUs (Intel Xeon).", "r²SCAN+rVV10 single point of a slab in our DFT code, 3 runs (48 to 153 atoms): 23 to 511 s each on 16 vCPUs (Intel Xeon)."]}